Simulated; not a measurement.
{"material": "Fm-3m InTe(110) on R-3c LaAlO₃(10-14)", "family": "metals on semiconductors and insulators", "design": {"substrate": "LaAlO3", "film": "InTe", "fit": 1}, "method": "One abrupt interface between two stoichiometric slabs in vacuum, at 0 K, with the film strained to the substrate. Indices are on the axes of each space group's standard setting. Each crystal was relaxed beforehand in r²SCAN+rVV10 in VASP. The learned potential PET-MAD ranked its faces and endings, and with D3 chose the arrangement, and but for magnetic metals and some other magnets set the film's thinning and inner displacements and each slab's far face, which DFT holds as they are. r²SCAN+rVV10 in our DFT code (PAW, 480 eV, dipole correction) relaxed up to 6 Å on each side of the interface, and the same atoms of each slab alone, for up to three pairs of endings. The values are those of the pair with the highest work of separation less the cost of its two cuts, which is the potential's less what the bare slabs gain in DFT. Band edges are those of the unstrained bulk crystals in HSE06, plus any spin–orbit shift from r²SCAN in VASP, lined up by the atoms' potentials in each slab's middle, and followed to the interface along any field there.", "check_against_measurements": {"summary": "The barriers were compared with published measurements on 249 pairs, whatever face was measured and with a pair's two barriers related by its measured gap, and were 0.45 eV off for electrons and 0.53 for holes (root mean square), with the largest misses on wide gaps. Their differences between two substrates under one metal beat predicting none, though for electrons only narrowly without the gaps of over 5 eV, but those between two metals on one substrate didn't: they were 0.44 eV off against 0.38, though 70% of those measured at 0.2 eV or more had the right sign. The works were compared with those of 62 pairs, mostly from liquid drops on ceramics or glass and then raised by 28% (the median by which the solid metals' calculated surface energies exceed their liquids' measured surface tensions), and were 0.76 J/m² too high on average, most of all on nitrides, SiC and diamond, and their differences were worse than predicting none (1.04 against 0.54 J/m²). The dipole is unchecked. Where two metals' barriers were calculated to differ by 0.65 eV or more, the measured difference was typically a third of that, so a ranking of metals is the calculation's, and may not hold in real contacts. The 25 electron barriers that were calculated at 0.6 eV or less, with 1.5 eV or more for holes, were 0.5 eV too low on average. About a fifth of the library was added after this comparison: most of its magnets, ordered alloys and semimetals, every crystal of over 24 atoms, and those with Pr, Nd or a noble gas. Eleven electron barriers with those metals, seven of them Cr's, were then 0.77 eV off, or 0.43 without Cr on BN, which was 2.2 eV too low. Three more were stopped unfinished.", "properties": {"electron barrier": {"bar": "missed, with an error in a change of substrate of 0.63 eV, against a bar of 0.40 and 1.31 for predicting no change", "least_change_taken_as_resolved": "0.65 eV"}, "hole barrier": {"bar": "missed, with an error in a change of substrate of 0.80 eV, against a bar of 0.40 and 1.71 for predicting no change", "least_change_taken_as_resolved": "0.8 eV"}}, "failed": {"a barrier's change between two metals on one substrate": "an error of 0.44 eV, against a bar of 0.40 and 0.38 for predicting no change", "work of separation": "an error in a change of 1.04 J/m², against a bar of 0.45 and 0.54 for predicting no change"}}, "known_limit": "Against measurements of liquid metals on crystals with a gap, this method's works of separation did worse than predicting no change. They are those of ideal, clean faces, and can be many times the measured ones, above all on diamond, SiC and nitrides.", "warnings": ["Nothing tests how far the two crystals would react in time, or whether this interface could be grown. Other faces, endings or oxygen contents can give very different values."], "caution": "Some of these results are doubtful; see the notes after them.", "substrate": {"formula": "LaAlO3", "space_group": "R-3c", "lattice_lengths_A": [5.35, 5.35, 13.066], "face": "(10-14)", "cells_in_the_ending": 1, "outer_planes_before_relaxing": "O₂, La₂Al₂O₂ at 1.3 Å, O₄ at 2.6 Å (the cut goes through a plane of O₄, and leaves it partly filled, with O₂)", "on_the_relaxed_bare_face": "each element's outermost atom lies at a depth of 0.0 Å for O, 0.9 Å for La and 1.1 Å for Al", "hse06_gap_eV": 5.24, "r2scan_rvv10_gap_without_spin_orbit_coupling_eV": 4.34, "spin_orbit_coupling_included": true, "bare_ionisation_energy_eV": 7.55, "bare_electron_affinity_eV": 2.3}, "film": {"formula": "InTe", "space_group": "Fm-3m", "lattice_lengths_A": [6.197, 6.197, 6.197], "face": "(110)", "cells_in_the_ending": 1, "outer_planes_before_relaxing": "InTe, InTe at 2.2 Å", "on_the_relaxed_bare_face": "each element's outermost atom lies at a depth of 0.0 Å for In and 0.1 Å for Te", "note": "The lattice lengths are the unstrained crystal's, and the bare levels the strained film's.", "bare_work_function_eV": 4.45}, "fit": "3 cells of InTe(110) on 2 of LaAlO₃(10-14), with [1-1-2] along [20-2-1], in 80.9 Å² and 176 atoms; the film is strained by −0.3% and −0.4% in the plane and +0.5% along its normal", "values": {"electron_barrier_eV": 1.94, "hole_barrier_eV": 3.3, "work_of_separation_J_per_m2": 0.57, "shortest_distance_across_A": 2.18, "interface_dipole_eV": 0.2}, "standard_errors": {}, "definitions": {"electron_barrier_eV": "The substrate's conduction edge less the Fermi level.", "hole_barrier_eV": "The Fermi level less the substrate's valence edge.", "work_of_separation_J_per_m2": "The energy to part the interface into two relaxed slabs, with the film still strained.", "shortest_distance_across_A": "The shortest distance between an atom of the substrate and one of the film.", "interface_dipole_eV": "How far joining raises the film's levels against the substrate's, from where a common vacuum level puts them."}, "search": ["the learned potential PET-MAD, with D3's dispersion, relaxed 32 placings of 3 pairs of endings, and has a work of separation of 0.64 J/m² for this one", "LaAlO₃ ends, before relaxing and in one cell of its face, in O₂, La₂Al₂O₂ at 1.3 Å, O₄ at 2.6 Å (the cut goes through a plane of O₄, and leaves it partly filled, with O₂)", "InTe ends, before relaxing and in one cell of its face, in InTe, InTe at 2.2 Å"], "other_endings": ["in the same DFT with LaAlO₃ ending in O₂, La₂Al₂O₂ at 1.4 Å, O₄ at 2.7 Å (the cut goes through a plane of O₄, and leaves it partly filled, with O₂), which ranks 0.10 J/m² behind: electron barrier 2.02 eV, hole barrier 3.22 eV, dipole +0.01 eV and work of separation 0.58 J/m², with a bare ionisation energy of 7.66 eV for LaAlO₃ and In–O nearest across (its joined cell's furthest atom, of In, moved 0.65 Å)", "in the same DFT with LaAlO₃ ending in O₂, La₂Al₂O₂ at 1.4 Å, O₄ at 2.7 Å (the cut goes through a plane of O₄, and leaves it partly filled, with O₂), which ranks 0.19 J/m² behind: electron barrier 1.63 eV, hole barrier 3.61 eV, dipole +0.61 eV and work of separation 0.55 J/m², with a bare ionisation energy of 7.46 eV for LaAlO₃ and In–O nearest across (its joined cell's furthest atom, of O, moved 0.65 Å)"], "bonding": "shortest distance across 2.18 Å (In–O, the film's atom first); contacts within 1.17 times their covalent radii and 0.7 Å of both atoms' shortest: In–O 1.2 per nm² at 2.18 Å, In–Al 1.2 per nm² at 2.98 Å, Te–La 3.7 per nm² at 3.37–3.85 Å, In–La 1.2 per nm² at 3.47 Å", "structure": {"cell_A": [[0.0, 7.558, 0.0], [-10.699, 0.0, 0.0], [0.0, 0.0, 44.8]], "symbols": "O O La La Al Al O O O O O O La La Al Al O O O O O O La La Al Al O O O O O O La La Al Al O O O O O O La La Al Al O O O O O O La La Al Al O O O O O O La La Al Al O O O O O O La La Al Al O O O O O O La La Al Al O O O O O O La La Al Al O O O O O O La La Al Al O O O O O O La La Al Al O O O O O O La La Al Al O O O O O O La La Al Al O O O O In Te In Te In Te In Te In Te In Te In Te In Te In Te In Te In Te In Te In Te In Te In Te In Te In Te In Te", "substrate_atoms": 140, "positions_from_the_learned_potential_A": [[-3.67, 3.75, 6.8], [-1.68, 7.53, 6.81], [-2.68, 1.84, 7.75], [-2.67, 5.62, 7.75], [-0.21, 7.52, 7.9], [-10.49, 3.74, 7.89], [-5.31, 1.84, 7.78], [-0.03, 5.63, 7.78], [-1.44, 3.7, 8.9], [-3.91, 7.48, 8.91], [-1.19, 0.0, 9.41], [-4.16, 3.78, 9.4], [-0.01, 5.63, 10.51], [-10.69, 1.85, 10.51], [-2.67, 3.74, 10.49], [-2.68, 7.52, 10.49], [-2.6, 5.63, 10.48], [-2.75, 1.85, 10.48], [-4.13, 7.45, 11.7], [-1.22, 3.67, 11.7], [-3.88, 3.82, 11.97], [-1.47, 0.04, 11.97], [-2.67, 1.86, 13.16], [-2.67, 5.64, 13.16], [-0.0, 7.53, 13.16], [-0.0, 3.75, 13.16], [-5.2, 1.86, 13.16], [-0.15, 5.64, 13.16], [-1.41, 3.65, 14.42], [-3.94, 7.43, 14.42], [-1.26, 0.08, 14.57], [-4.09, 3.86, 14.57], [-0.0, 5.65, 15.83], [-0.0, 1.87, 15.83], [-2.67, 3.76, 15.83], [-2.67, 7.54, 15.83], [-2.52, 5.65, 15.83], [-2.83, 1.87, 15.83], [-4.09, 7.43, 17.09], [-1.26, 3.65, 17.09], [-3.94, 3.87, 17.24], [-1.41, 0.09, 17.24], [-2.67, 1.88, 18.5], [-2.67, 5.65, 18.5], [-0.0, 7.54, 18.5], [-0.0, 3.76, 18.5], [-5.2, 1.88, 18.5], [-0.15, 5.65, 18.5], [-1.46, 3.69, 19.69], [-3.89, 7.47, 19.69], [-1.23, 0.05, 19.95], [-4.13, 3.83, 19.96], [-0.03, 5.66, 21.14], [-10.7, 1.89, 21.15], [-2.67, 3.77, 21.17], [-2.69, 7.55, 21.17], [-2.62, 5.66, 21.16], [-2.74, 1.88, 21.17], [-4.2, 7.54, 22.25], [-1.16, 3.75, 22.24], [-3.89, 3.79, 22.73], [-1.46, 7.55, 22.69], [-2.67, 1.88, 23.87], [-2.65, 5.66, 23.93], [-5.16, 0.0, 23.81], [-5.47, 3.8, 23.76], [-5.35, 1.91, 23.83], [-0.05, 5.67, 23.82], [-1.64, 3.71, 24.83], [-3.64, 0.01, 24.81], [-9.02, 3.75, 6.8], [-7.03, 7.53, 6.81], [-8.03, 1.84, 7.75], [-8.02, 5.62, 7.75], [-5.56, 7.52, 7.9], [-5.14, 3.74, 7.89], [-10.66, 1.84, 7.78], [-5.38, 5.63, 7.78], [-6.79, 3.7, 8.9], [-9.26, 7.48, 8.91], [-6.54, 0.0, 9.41], [-9.51, 3.78, 9.4], [-5.36, 5.63, 10.51], [-5.34, 1.85, 10.51], [-8.02, 3.74, 10.49], [-8.03, 7.52, 10.49], [-7.95, 5.63, 10.48], [-8.1, 1.85, 10.48], [-9.48, 7.45, 11.7], [-6.57, 3.67, 11.7], [-9.23, 3.82, 11.97], [-6.82, 0.04, 11.97], [-8.02, 1.86, 13.16], [-8.02, 5.64, 13.16], [-5.35, 7.53, 13.16], [-5.35, 3.75, 13.16], [-10.55, 1.86, 13.16], [-5.5, 5.64, 13.16], [-6.76, 3.65, 14.42], [-9.29, 7.43, 14.42], [-6.61, 0.08, 14.57], [-9.44, 3.86, 14.57], [-5.35, 5.65, 15.83], [-5.35, 1.87, 15.83], [-8.02, 3.76, 15.83], [-8.02, 7.54, 15.83], [-7.87, 5.65, 15.83], [-8.17, 1.87, 15.83], [-9.44, 7.43, 17.09], [-6.61, 3.65, 17.09], [-9.29, 3.87, 17.24], [-6.76, 0.09, 17.24], [-8.02, 1.88, 18.5], [-8.02, 5.65, 18.5], [-5.35, 7.54, 18.5], [-5.35, 3.76, 18.5], [-10.55, 1.88, 18.5], [-5.5, 5.65, 18.5], [-6.8, 3.69, 19.73], [-9.23, 7.47, 19.7], [-6.57, 0.06, 19.98], [-9.47, 3.84, 19.98], [-5.34, 5.67, 21.16], [-5.34, 1.9, 21.17], [-8.02, 3.76, 21.2], [-8.02, 7.56, 21.18], [-7.95, 5.66, 21.21], [-8.1, 1.88, 21.21], [-9.48, 7.48, 22.28], [-6.58, 3.75, 22.35], [-9.2, 3.8, 22.82], [-6.85, 0.03, 22.82], [-8.02, 1.89, 23.99], [-8.06, 5.72, 23.84], [-10.57, 7.54, 23.69], [-0.17, 3.76, 23.78], [-10.68, 1.86, 23.75], [-5.33, 5.67, 23.81], [-6.81, 3.85, 25.04], [-9.21, 7.54, 24.93], [-0.53, 4.09, 37.75], [-2.3, 1.56, 38.0], [-0.52, 0.3, 35.95], [-9.44, 2.83, 35.6], [-0.52, 4.09, 33.46], [-2.31, 1.57, 33.54], [-0.5, 0.29, 31.38], [-9.51, 2.86, 31.28], [-0.59, 4.18, 29.08], [-2.32, 1.64, 29.27], [-0.08, 0.37, 26.68], [-9.56, 3.37, 26.75], [-4.09, 6.61, 37.75], [-5.87, 4.08, 38.0], [-4.09, 2.82, 35.95], [-2.31, 5.35, 35.6], [-4.09, 6.61, 33.46], [-5.87, 4.09, 33.54], [-3.99, 2.79, 31.47], [-2.35, 5.39, 31.35], [-4.23, 6.77, 28.98], [-5.79, 4.03, 29.27], [-3.96, 2.86, 26.99], [-2.43, 5.49, 27.26], [-7.66, 1.57, 37.75], [-9.44, 6.6, 38.0], [-7.65, 5.34, 35.95], [-5.87, 0.31, 35.6], [-7.66, 1.57, 33.46], [-9.44, 6.61, 33.54], [-7.68, 5.36, 31.39], [-5.87, 0.32, 31.23], [-7.76, 1.54, 28.94], [-9.54, 6.62, 29.24], [-7.16, 4.79, 26.96], [-6.29, 7.47, 26.72]], "relaxed_positions_A": [[-3.67, 3.75, 6.8], [-1.68, 7.53, 6.81], [-2.68, 1.84, 7.75], [-2.67, 5.62, 7.75], [-0.21, 7.52, 7.9], [-10.49, 3.74, 7.89], [-5.31, 1.84, 7.78], [-0.03, 5.63, 7.78], [-1.44, 3.7, 8.9], [-3.91, 7.48, 8.91], [-1.19, 0.0, 9.41], [-4.16, 3.78, 9.4], [-0.01, 5.63, 10.51], [-10.69, 1.85, 10.51], [-2.67, 3.74, 10.49], [-2.68, 7.52, 10.49], [-2.6, 5.63, 10.48], [-2.75, 1.85, 10.48], [-4.13, 7.45, 11.7], [-1.22, 3.67, 11.7], [-3.88, 3.82, 11.97], [-1.47, 0.04, 11.97], [-2.67, 1.86, 13.16], [-2.67, 5.64, 13.16], [0.0, 7.53, 13.16], [0.0, 3.75, 13.16], [-5.2, 1.86, 13.16], [-0.15, 5.64, 13.16], [-1.41, 3.65, 14.42], [-3.94, 7.43, 14.42], [-1.26, 0.08, 14.57], [-4.09, 3.86, 14.57], [0.0, 5.65, 15.83], [0.0, 1.87, 15.83], [-2.67, 3.76, 15.83], [-2.67, 7.54, 15.83], [-2.52, 5.65, 15.83], [-2.83, 1.87, 15.83], [-4.09, 7.43, 17.09], [-1.26, 3.65, 17.09], [-3.94, 3.87, 17.24], [-1.41, 0.09, 17.24], [-2.67, 1.88, 18.5], [-2.67, 5.65, 18.5], [0.0, 7.54, 18.5], [0.0, 3.76, 18.5], [-5.2, 1.88, 18.5], [-0.15, 5.65, 18.5], [-1.47, 3.7, 19.7], [-3.88, 7.47, 19.7], [-1.22, 0.06, 19.97], [-4.13, 3.84, 19.98], [-0.03, 5.67, 21.15], [-10.69, 1.89, 21.16], [-2.67, 3.77, 21.18], [-2.69, 7.55, 21.18], [-2.62, 5.66, 21.18], [-2.74, 1.89, 21.18], [-4.2, 7.55, 22.26], [-1.16, 3.75, 22.25], [-3.88, 3.81, 22.75], [-1.46, 7.56, 22.72], [-2.66, 1.88, 23.89], [-2.65, 5.67, 23.96], [-5.16, 0.01, 23.82], [-5.48, 3.8, 23.79], [-5.36, 1.92, 23.84], [-0.03, 5.66, 23.84], [-1.61, 3.71, 24.84], [-3.65, 0.02, 24.83], [-9.02, 3.75, 6.8], [-7.03, 7.53, 6.81], [-8.03, 1.84, 7.75], [-8.02, 5.62, 7.75], [-5.56, 7.52, 7.9], [-5.14, 3.74, 7.89], [-10.66, 1.84, 7.78], [-5.38, 5.63, 7.78], [-6.79, 3.7, 8.9], [-9.26, 7.48, 8.91], [-6.54, 0.0, 9.41], [-9.51, 3.78, 9.4], [-5.36, 5.63, 10.51], [-5.34, 1.85, 10.51], [-8.02, 3.74, 10.49], [-8.03, 7.52, 10.49], [-7.95, 5.63, 10.48], [-8.1, 1.85, 10.48], [-9.48, 7.45, 11.7], [-6.57, 3.67, 11.7], [-9.23, 3.82, 11.97], [-6.82, 0.04, 11.97], [-8.02, 1.86, 13.16], [-8.02, 5.64, 13.16], [-5.35, 7.53, 13.16], [-5.35, 3.75, 13.16], [-10.55, 1.86, 13.16], [-5.5, 5.64, 13.16], [-6.76, 3.65, 14.42], [-9.29, 7.43, 14.42], [-6.61, 0.08, 14.57], [-9.44, 3.86, 14.57], [-5.35, 5.65, 15.83], [-5.35, 1.87, 15.83], [-8.02, 3.76, 15.83], [-8.02, 7.54, 15.83], [-7.87, 5.65, 15.83], [-8.17, 1.87, 15.83], [-9.44, 7.43, 17.09], [-6.61, 3.65, 17.09], [-9.29, 3.87, 17.24], [-6.76, 0.09, 17.24], [-8.02, 1.88, 18.5], [-8.02, 5.65, 18.5], [-5.35, 7.54, 18.5], [-5.35, 3.76, 18.5], [-10.55, 1.88, 18.5], [-5.5, 5.65, 18.5], [-6.81, 3.69, 19.73], [-9.23, 7.48, 19.71], [-6.56, 0.07, 19.99], [-9.48, 3.84, 19.99], [-5.34, 5.67, 21.18], [-5.34, 1.9, 21.19], [-8.02, 3.77, 21.2], [-8.02, 7.56, 21.18], [-7.94, 5.67, 21.21], [-8.1, 1.89, 21.23], [-9.49, 7.48, 22.29], [-6.57, 3.76, 22.36], [-9.2, 3.81, 22.82], [-6.84, 0.04, 22.82], [-8.02, 1.89, 24.0], [-8.05, 5.73, 23.84], [-10.56, 7.55, 23.72], [-0.17, 3.77, 23.77], [-10.65, 1.87, 23.75], [-5.34, 5.68, 23.84], [-6.85, 3.88, 25.05], [-9.18, 7.55, 24.94], [-0.55, 4.04, 37.77], [-2.33, 1.52, 38.02], [-0.54, 0.26, 35.97], [-9.47, 2.78, 35.63], [-0.55, 4.04, 33.48], [-2.33, 1.52, 33.57], [-0.51, 0.28, 31.39], [-9.49, 2.84, 31.3], [-0.63, 4.17, 29.17], [-2.34, 1.6, 29.25], [-0.18, 0.34, 26.66], [-9.53, 3.21, 26.95], [-4.12, 6.56, 37.77], [-5.89, 4.04, 38.02], [-4.11, 2.78, 35.97], [-2.33, 5.3, 35.63], [-4.11, 6.56, 33.48], [-5.9, 4.04, 33.57], [-4.01, 2.74, 31.49], [-2.36, 5.37, 31.38], [-4.23, 6.71, 29.08], [-5.78, 3.91, 29.23], [-3.92, 2.87, 26.96], [-2.4, 5.5, 27.31], [-7.68, 1.52, 37.77], [-9.46, 6.55, 38.02], [-7.68, 5.29, 35.97], [-5.9, 0.26, 35.63], [-7.68, 1.52, 33.48], [-9.46, 6.56, 33.57], [-7.69, 5.32, 31.43], [-5.94, 0.29, 31.3], [-7.77, 1.52, 29.0], [-9.56, 6.67, 29.18], [-7.17, 4.79, 26.99], [-6.27, 7.52, 26.83]], "largest_force_eV_per_A": 0.079}, "notes_on_the_results": {"warnings": ["LaAlO₃'s bare levels, and so the dipole, are those of its partly filled plane, and may be far from a real surface's. So may the line-up, where the crystals hardly bond."]}, "run_times": ["structure search with the learned potential PET-MAD and D3 (176 atoms): 470 s on 16 vCPUs (AMD EPYC).", "r²SCAN+rVV10 potentials and edges of a bulk crystal in our DFT code (10 atoms): 9 s on 16 vCPUs (Intel Xeon).", "HSE06 band edges of a bulk crystal in our DFT code (10 atoms): 6 s on 16 vCPUs (AMD EPYC).", "r²SCAN+rVV10 relaxation of a slab in our DFT code, 7 runs (36 to 176 atoms): 45 to 678 s each on 16 vCPUs (AMD EPYC, Intel Xeon).", "r²SCAN+rVV10 single point of a slab in our DFT code, 7 runs (36 to 176 atoms): 32 to 434 s each on 16 vCPUs (AMD EPYC)."]}